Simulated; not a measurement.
{"material": "Pnnm CuSe₂(010) on P-3m1 Ba₃MgNb₂O₉(0001)", "family": "metals on semiconductors and insulators", "design": {"substrate": "Ba3MgNb2O9", "film": "CuSe2", "fit": 1}, "method": "One abrupt interface between two stoichiometric slabs in vacuum, at 0 K, with the film strained to the substrate. Indices are on the axes of each space group's standard setting. Each crystal was relaxed beforehand in r²SCAN+rVV10 in VASP. The learned potential PET-MAD ranked its faces and endings, and with D3 chose the arrangement, and but for magnetic metals and some other magnets set the film's thinning and inner displacements and each slab's far face, which DFT holds as they are. r²SCAN+rVV10 in our DFT code (PAW, 480 eV, dipole correction) relaxed up to 6 Å on each side of the interface, and the same atoms of each slab alone, for up to three pairs of endings. The values are those of the pair with the highest work of separation less the cost of its two cuts, which is the potential's less what the bare slabs gain in DFT. Band edges are those of the unstrained bulk crystals in HSE06, plus any spin–orbit shift from r²SCAN in VASP, lined up by the atoms' potentials in each slab's middle, and followed to the interface along any field there.", "check_against_measurements": {"summary": "The barriers were compared with published measurements on 249 pairs, whatever face was measured and with a pair's two barriers related by its measured gap, and were 0.45 eV off for electrons and 0.53 for holes (root mean square), with the largest misses on wide gaps. Their differences between two substrates under one metal beat predicting none, though for electrons only narrowly without the gaps of over 5 eV, but those between two metals on one substrate didn't: they were 0.44 eV off against 0.38, though 70% of those measured at 0.2 eV or more had the right sign. The works were compared with those of 62 pairs, mostly from liquid drops on ceramics or glass and then raised by 28% (the median by which the solid metals' calculated surface energies exceed their liquids' measured surface tensions), and were 0.76 J/m² too high on average, most of all on nitrides, SiC and diamond, and their differences were worse than predicting none (1.04 against 0.54 J/m²). The dipole is unchecked. Where two metals' barriers were calculated to differ by 0.65 eV or more, the measured difference was typically a third of that, so a ranking of metals is the calculation's, and may not hold in real contacts. The 25 electron barriers that were calculated at 0.6 eV or less, with 1.5 eV or more for holes, were 0.5 eV too low on average. About a fifth of the library was added after this comparison: most of its magnets, ordered alloys and semimetals, every crystal of over 24 atoms, and those with Pr, Nd or a noble gas. Eleven electron barriers with those metals, seven of them Cr's, were then 0.77 eV off, or 0.43 without Cr on BN, which was 2.2 eV too low. Three more were stopped unfinished.", "properties": {"electron barrier": {"bar": "missed, with an error in a change of substrate of 0.63 eV, against a bar of 0.40 and 1.31 for predicting no change", "least_change_taken_as_resolved": "0.65 eV"}, "hole barrier": {"bar": "missed, with an error in a change of substrate of 0.80 eV, against a bar of 0.40 and 1.71 for predicting no change", "least_change_taken_as_resolved": "0.8 eV"}}, "failed": {"a barrier's change between two metals on one substrate": "an error of 0.44 eV, against a bar of 0.40 and 0.38 for predicting no change", "work of separation": "an error in a change of 1.04 J/m², against a bar of 0.45 and 0.54 for predicting no change"}}, "known_limit": "Against measurements of liquid metals on crystals with a gap, this method's works of separation did worse than predicting no change. They are those of ideal, clean faces, and can be many times the measured ones, above all on diamond, SiC and nitrides.", "warnings": ["Nothing tests how far the two crystals would react in time, or whether this interface could be grown. Other faces, endings or oxygen contents can give very different values."], "caution": "Some of these results are doubtful; see the notes after them.", "substrate": {"formula": "Ba3MgNb2O9", "space_group": "P-3m1", "lattice_lengths_A": [5.762, 5.762, 7.072], "face": "(0001)", "cells_in_the_ending": 2, "outer_planes_before_relaxing": "Mg, Ba₂O₆ at 1.2 Å, Nb₂ at 2.3 Å", "on_the_relaxed_bare_face": "each element's outermost atom lies at a depth of 0.0 Å for Mg, 0.6 Å for O, 0.7 Å for Ba and 1.7 Å for Nb", "hse06_gap_eV": 4.26, "r2scan_rvv10_gap_without_spin_orbit_coupling_eV": 3.29, "spin_orbit_coupling_included": true, "bare_ionisation_energy_eV": 4.9, "bare_electron_affinity_eV": 0.65}, "film": {"formula": "CuSe2", "space_group": "Pnnm", "lattice_lengths_A": [5.006, 6.195, 3.737], "face": "(010)", "cells_in_the_ending": 1, "outer_planes_before_relaxing": "Se, Cu at 0.7 Å, Se at 1.4 Å", "on_the_relaxed_bare_face": "each element's outermost atom lies at a depth of 0.0 Å for Se and 0.9 Å for Cu", "note": "The lattice lengths are the unstrained crystal's, and the bare levels the strained film's.", "bare_work_function_eV": 5.2}, "fit": "6 cells of CuSe₂(010) on 4 of Ba₃MgNb₂O₉(0001), with [100] along [01-10], in 115.0 Å² and 252 atoms; the film is strained by +2.8% and −0.3% in the plane and −1.3% along its normal", "values": {"electron_barrier_eV": 3.44, "hole_barrier_eV": 0.82, "work_of_separation_J_per_m2": 0.51, "shortest_distance_across_A": 2.55, "interface_dipole_eV": 1.12}, "standard_errors": {}, "definitions": {"electron_barrier_eV": "The substrate's conduction edge less the Fermi level.", "hole_barrier_eV": "The Fermi level less the substrate's valence edge.", "work_of_separation_J_per_m2": "The energy to part the interface into two relaxed slabs, with the film still strained.", "shortest_distance_across_A": "The shortest distance between an atom of the substrate and one of the film.", "interface_dipole_eV": "How far joining raises the film's levels against the substrate's, from where a common vacuum level puts them."}, "search": ["the learned potential PET-MAD, with D3's dispersion, relaxed 32 placings, and has a work of separation of 0.77 J/m² for this one", "Ba₃MgNb₂O₉(0001) is made neutral by a partly filled outer plane, and ends, before relaxing and in 2 cells of its face, in Mg, Ba₂O₆ at 1.2 Å, Nb₂ at 2.3 Å", "CuSe₂ ends, before relaxing and in one cell of its face, in Se, Cu at 0.7 Å, Se at 1.4 Å"], "other_endings": [], "bonding": "shortest distance across 2.55 Å (Se–Mg, the film's atom first); contacts within 1.17 times their covalent radii and 0.7 Å of both atoms' shortest: Se–Mg 2.6 per nm² at 2.55–2.85 Å, Se–Ba 2.6 per nm² at 3.36–3.65 Å", "structure": {"cell_A": [[-8.643, -4.99, 0.0], [5.762, -9.98, 0.0], [0.0, 0.0, 48.0]], "symbols": "Mg Ba Ba O O O O O O Nb Nb Ba O O O Ba O O O Nb Nb O O O O O O Ba Ba Mg Mg Ba Ba O O O O O O Nb Nb Ba O O O Ba O O O Nb Nb O O O O O O Ba Ba Mg Mg Ba Ba O O O O O O Nb Nb Ba O O O Ba O O O Nb Nb O O O O O O Ba Ba Mg Mg Ba Ba O O O O O O Nb Nb Ba O O O Ba O O O Nb Nb O O O O O O Ba Ba Mg Mg Ba Ba O O O O O O Nb Nb Ba O O O Ba O O O Nb Nb O O O O O O Ba Ba Mg Mg Ba Ba O O O O O O Nb Nb Ba O O O Ba O O O Nb Nb O O O O O O Ba Ba Mg Se Cu Se Se Cu Se Se Cu Se Se Cu Se Se Cu Se Se Cu Se Se Cu Se Se Cu Se Se Cu Se Se Cu Se Se Cu Se Se Cu Se Se Cu Se Se Cu Se Se Cu Se Se Cu Se Se Cu Se Se Cu Se Se Cu Se Se Cu Se Se Cu Se Se Cu Se Se Cu Se Se Cu Se", "substrate_atoms": 180, "positions_from_the_learned_potential_A": [[-5.76, -9.98, 7.43], [-0.15, -3.42, 8.2], [-2.74, -8.23, 8.1], [-2.9, -3.29, 8.24], [-1.5, -0.87, 8.02], [-1.41, -5.85, 8.24], [-5.77, -8.24, 8.01], [-4.36, -5.85, 8.21], [-7.13, -5.85, 8.01], [2.86, -11.66, 9.13], [-5.72, -6.63, 9.11], [-5.76, -9.98, 10.6], [1.4, -2.52, 10.4], [-1.4, -2.48, 10.44], [0.03, -4.96, 10.44], [-2.88, -4.99, 10.4], [-1.46, -7.49, 10.45], [-4.34, -7.52, 10.41], [-5.8, -4.99, 10.41], [-0.0, -3.33, 11.69], [-2.87, -8.31, 11.71], [-0.0, -1.71, 12.75], [-1.4, -4.14, 12.75], [1.4, -4.14, 12.75], [-2.88, -6.7, 12.75], [-4.28, -9.13, 12.75], [-4.36, -4.14, 12.75], [-2.88, -1.66, 12.8], [-5.76, -6.65, 12.8], [-5.76, -9.98, 13.98], [-2.88, -4.99, 13.98], [-0.0, -3.33, 15.16], [-2.88, -8.32, 15.16], [-2.88, -3.28, 15.21], [-1.48, -0.85, 15.21], [-1.4, -5.84, 15.21], [-5.76, -8.27, 15.21], [-4.36, -5.84, 15.21], [-7.16, -5.84, 15.21], [-2.88, -1.66, 16.25], [-5.76, -6.65, 16.25], [-5.76, -9.98, 17.52], [-7.2, -7.48, 17.52], [-1.44, -2.49, 17.52], [-0.0, -4.99, 17.52], [-2.88, -4.99, 17.52], [-1.44, -7.48, 17.52], [-4.32, -7.48, 17.52], [-5.76, -4.99, 17.52], [-0.0, -3.33, 18.79], [-2.88, -8.32, 18.79], [-0.0, -1.71, 19.83], [-1.4, -4.14, 19.83], [1.4, -4.14, 19.83], [-2.88, -6.7, 19.83], [-4.28, -9.13, 19.83], [-4.36, -4.14, 19.83], [-2.88, -1.66, 19.87], [-5.76, -6.65, 19.87], [-5.76, -9.98, 21.05], [-2.88, -4.99, 21.05], [-0.0, -3.33, 22.23], [-2.88, -8.32, 22.23], [-2.88, -3.28, 22.28], [-1.48, -0.85, 22.28], [-1.4, -5.84, 22.28], [-5.76, -8.27, 22.28], [-4.36, -5.84, 22.28], [-7.16, -5.84, 22.28], [2.88, -11.64, 23.37], [-5.77, -6.66, 23.36], [-5.75, -9.97, 24.66], [-7.18, -7.48, 24.59], [-1.47, -2.5, 24.58], [-0.03, -5.01, 24.58], [-2.89, -5.0, 24.53], [-1.41, -7.47, 24.6], [-4.31, -7.46, 24.59], [-5.75, -4.99, 24.59], [-0.01, -3.32, 25.93], [-2.91, -8.31, 25.94], [0.0, -1.72, 26.82], [-1.44, -4.13, 26.94], [1.37, -4.15, 26.83], [-2.9, -6.67, 26.93], [-4.28, -9.1, 26.82], [-4.38, -4.23, 26.93], [3.04, -11.53, 26.94], [-5.9, -6.75, 27.05], [-2.87, -4.98, 27.85], [-2.88, -14.97, 7.43], [2.73, -8.41, 8.2], [0.14, -13.22, 8.1], [-0.02, -8.28, 8.24], [1.38, -5.86, 8.02], [1.47, -10.84, 8.24], [-2.89, -13.23, 8.01], [-1.47, -10.84, 8.21], [-4.25, -10.84, 8.01], [-0.03, -6.67, 9.13], [-2.84, -11.62, 9.11], [-8.64, -4.99, 10.6], [4.28, -7.5, 10.4], [1.48, -7.47, 10.44], [2.91, -9.95, 10.44], [-0.0, -9.98, 10.4], [1.42, -12.48, 10.45], [-1.46, -12.51, 10.41], [-2.92, -9.98, 10.41], [2.88, -8.32, 11.69], [0.01, -13.3, 11.71], [2.88, -6.7, 12.75], [1.48, -9.13, 12.75], [4.28, -9.13, 12.75], [-0.0, -11.69, 12.75], [-1.4, -14.12, 12.75], [-1.48, -9.13, 12.75], [-0.0, -6.65, 12.8], [-2.88, -11.64, 12.8], [0.0, 0.0, 13.98], [-0.0, -9.98, 13.98], [2.88, -8.32, 15.16], [-0.0, -13.31, 15.16], [-0.0, -8.27, 15.21], [1.4, -5.84, 15.21], [1.48, -10.83, 15.21], [-2.88, -13.26, 15.21], [-1.48, -10.83, 15.21], [-4.28, -10.83, 15.21], [-0.0, -6.65, 16.25], [-2.88, -11.64, 16.25], [0.0, 0.0, 17.52], [4.32, -7.48, 17.52], [1.44, -7.48, 17.52], [2.88, -9.98, 17.52], [-0.0, -9.98, 17.52], [-4.32, -2.49, 17.52], [-1.44, -12.47, 17.52], [-2.88, -9.98, 17.52], [2.88, -8.32, 18.79], [-0.0, -13.31, 18.79], [2.88, -6.7, 19.83], [1.48, -9.13, 19.83], [4.28, -9.13, 19.83], [-0.0, -11.69, 19.83], [-1.4, -14.12, 19.83], [-1.48, -9.13, 19.83], [-0.0, -6.65, 19.87], [-2.88, -11.64, 19.87], [0.0, 0.0, 21.05], [-0.0, -9.98, 21.05], [2.88, -8.32, 22.23], [-0.0, -13.31, 22.23], [-0.0, -8.27, 22.28], [1.4, -5.84, 22.28], [1.48, -10.83, 22.28], [-2.88, -13.26, 22.28], [-1.48, -10.83, 22.28], [-4.28, -10.83, 22.28], [0.0, -6.65, 23.37], [-2.88, -11.64, 23.36], [-8.62, -4.99, 24.66], [-4.31, -12.47, 24.58], [1.42, -7.48, 24.57], [2.86, -10.0, 24.57], [-0.0, -9.98, 24.5], [-4.29, -2.49, 24.6], [-1.43, -12.44, 24.59], [-2.87, -9.98, 24.59], [2.9, -8.3, 25.91], [-5.76, -3.36, 25.94], [2.89, -6.7, 26.81], [1.46, -9.11, 26.9], [4.26, -9.14, 26.82], [0.05, -11.69, 26.92], [-1.41, -14.07, 26.82], [-1.48, -9.15, 26.92], [0.17, -6.56, 26.94], [-2.97, -11.71, 26.95], [0.01, -9.98, 27.71], [-3.0, -9.48, 40.57], [-3.19, -11.81, 39.67], [3.05, -5.99, 39.32], [-2.38, -11.35, 37.42], [2.31, -6.42, 36.81], [-4.04, -12.31, 36.07], [-2.86, -9.4, 34.41], [-3.23, -11.83, 33.66], [3.12, -5.93, 33.04], [-2.54, -11.44, 31.13], [2.29, -6.37, 30.76], [-4.31, -12.45, 29.93], [1.32, -6.99, 40.57], [1.13, -9.32, 39.67], [-1.27, -8.49, 39.32], [1.94, -8.85, 37.42], [-2.01, -8.92, 36.81], [0.28, -9.82, 36.07], [1.48, -6.89, 34.39], [1.12, -9.33, 33.67], [-1.21, -8.41, 33.08], [1.88, -8.89, 31.18], [-2.15, -8.9, 30.89], [-0.02, -9.99, 30.24], [-1.08, -12.81, 40.57], [-7.03, -5.16, 39.67], [4.97, -9.32, 39.32], [-6.22, -4.7, 37.42], [4.23, -9.75, 36.81], [-7.88, -5.66, 36.07], [-0.93, -12.73, 34.41], [-7.06, -5.18, 33.68], [5.06, -9.29, 33.04], [-6.32, -4.79, 31.19], [4.25, -9.78, 30.76], [-8.0, -5.74, 29.83], [3.24, -10.32, 40.57], [-2.71, -2.66, 39.67], [0.65, -11.81, 39.32], [-1.9, -2.2, 37.42], [-0.09, -12.24, 36.81], [-3.56, -3.16, 36.07], [3.41, -10.24, 34.39], [-2.72, -2.68, 33.68], [0.75, -11.8, 33.08], [-1.93, -2.25, 31.14], [-0.16, -12.36, 30.9], [-3.71, -3.23, 29.9], [-4.92, -6.16, 40.57], [-5.11, -8.48, 39.67], [1.13, -2.66, 39.32], [-4.3, -8.02, 37.42], [0.39, -3.09, 36.81], [-5.96, -8.98, 36.07], [-4.76, -6.07, 34.39], [-5.15, -8.5, 33.68], [1.2, -2.62, 33.04], [-4.44, -8.04, 31.19], [0.43, -3.06, 30.72], [-6.1, -9.03, 29.84], [-0.6, -3.66, 40.57], [-0.79, -5.99, 39.67], [-3.19, -5.16, 39.32], [0.02, -5.53, 37.42], [-3.93, -5.59, 36.81], [-1.64, -6.49, 36.07], [-0.44, -3.58, 34.39], [-0.81, -5.99, 33.67], [-3.1, -5.11, 33.04], [-0.03, -5.52, 31.15], [-3.91, -5.57, 30.8], [-1.77, -6.58, 29.9]], "relaxed_positions_A": [[-5.76, -9.98, 7.43], [-0.15, -3.42, 8.2], [-2.74, -8.23, 8.1], [-2.9, -3.29, 8.24], [-1.5, -0.87, 8.02], [-1.41, -5.85, 8.24], [-5.77, -8.24, 8.01], [-4.36, -5.85, 8.21], [-7.13, -5.85, 8.01], [2.86, -11.66, 9.13], [-5.72, -6.63, 9.11], [-5.76, -9.98, 10.6], [1.4, -2.52, 10.4], [-1.4, -2.48, 10.44], [0.03, -4.96, 10.44], [-2.88, -4.99, 10.4], [-1.46, -7.49, 10.45], [-4.34, -7.52, 10.41], [-5.8, -4.99, 10.41], [-0.0, -3.33, 11.69], [-2.87, -8.31, 11.71], [0.0, -1.71, 12.75], [-1.4, -4.14, 12.75], [1.4, -4.14, 12.75], [-2.88, -6.7, 12.75], [-4.28, -9.13, 12.75], [-4.36, -4.14, 12.75], [-2.88, -1.66, 12.8], [-5.76, -6.65, 12.8], [-5.76, -9.98, 13.98], [-2.88, -4.99, 13.98], [0.0, -3.33, 15.16], [-2.88, -8.32, 15.16], [-2.88, -3.28, 15.21], [-1.48, -0.85, 15.21], [-1.4, -5.84, 15.21], [-5.76, -8.27, 15.21], [-4.36, -5.84, 15.21], [-7.16, -5.84, 15.21], [-2.88, -1.66, 16.25], [-5.76, -6.65, 16.25], [-5.76, -9.98, 17.52], [-7.2, -7.48, 17.52], [-1.44, -2.49, 17.52], [0.0, -4.99, 17.52], [-2.88, -4.99, 17.52], [-1.44, -7.48, 17.52], [-4.32, -7.48, 17.52], [-5.76, -4.99, 17.52], [0.0, -3.33, 18.79], [-2.88, -8.32, 18.79], [0.0, -1.71, 19.83], [-1.4, -4.14, 19.83], [1.4, -4.14, 19.83], [-2.88, -6.7, 19.83], [-4.28, -9.13, 19.83], [-4.36, -4.14, 19.83], [-2.88, -1.66, 19.87], [-5.76, -6.65, 19.87], [-5.76, -9.98, 21.05], [-2.88, -4.99, 21.05], [0.0, -3.33, 22.23], [-2.88, -8.32, 22.23], [-2.88, -3.28, 22.28], [-1.48, -0.85, 22.28], [-1.4, -5.84, 22.28], [-5.76, -8.27, 22.28], [-4.36, -5.84, 22.28], [-7.16, -5.84, 22.28], [2.89, -11.64, 23.34], [-5.77, -6.66, 23.33], [-5.76, -9.97, 24.65], [-7.18, -7.48, 24.62], [-1.46, -2.49, 24.6], [-0.01, -5.01, 24.6], [-2.88, -4.99, 24.51], [-1.41, -7.46, 24.62], [-4.31, -7.46, 24.6], [-5.74, -4.99, 24.6], [0.01, -3.32, 25.93], [-2.91, -8.32, 25.93], [-0.01, -1.72, 26.87], [-1.43, -4.14, 26.93], [1.37, -4.15, 26.87], [-2.92, -6.68, 26.95], [-4.29, -9.12, 26.82], [-4.38, -4.21, 26.95], [3.01, -11.55, 26.88], [-5.86, -6.71, 26.95], [-2.87, -4.99, 27.79], [-2.88, -14.97, 7.43], [2.73, -8.41, 8.2], [0.14, -13.22, 8.1], [-0.02, -8.28, 8.24], [1.38, -5.86, 8.02], [1.47, -10.84, 8.24], [-2.89, -13.23, 8.01], [-1.47, -10.84, 8.21], [-4.25, -10.84, 8.01], [-0.03, -6.67, 9.13], [-2.84, -11.62, 9.11], [-8.64, -4.99, 10.6], [4.28, -7.5, 10.4], [1.48, -7.47, 10.44], [2.91, -9.95, 10.44], [-0.0, -9.98, 10.4], [1.42, -12.48, 10.45], [-1.46, -12.51, 10.41], [-2.92, -9.98, 10.41], [2.88, -8.32, 11.69], [0.01, -13.3, 11.71], [2.88, -6.7, 12.75], [1.48, -9.13, 12.75], [4.28, -9.13, 12.75], [0.0, -11.69, 12.75], [-1.4, -14.12, 12.75], [-1.48, -9.13, 12.75], [0.0, -6.65, 12.8], [-2.88, -11.64, 12.8], [0.0, 0.0, 13.98], [0.0, -9.98, 13.98], [2.88, -8.32, 15.16], [0.0, -13.31, 15.16], [0.0, -8.27, 15.21], [1.4, -5.84, 15.21], [1.48, -10.83, 15.21], [-2.88, -13.26, 15.21], [-1.48, -10.83, 15.21], [-4.28, -10.83, 15.21], [0.0, -6.65, 16.25], [-2.88, -11.64, 16.25], [0.0, 0.0, 17.52], [4.32, -7.48, 17.52], [1.44, -7.48, 17.52], [2.88, -9.98, 17.52], [0.0, -9.98, 17.52], [-4.32, -2.49, 17.52], [-1.44, -12.47, 17.52], [-2.88, -9.98, 17.52], [2.88, -8.32, 18.79], [0.0, -13.31, 18.79], [2.88, -6.7, 19.83], [1.48, -9.13, 19.83], [4.28, -9.13, 19.83], [0.0, -11.69, 19.83], [-1.4, -14.12, 19.83], [-1.48, -9.13, 19.83], [0.0, -6.65, 19.87], [-2.88, -11.64, 19.87], [0.0, 0.0, 21.05], [0.0, -9.98, 21.05], [2.88, -8.32, 22.23], [0.0, -13.31, 22.23], [0.0, -8.27, 22.28], [1.4, -5.84, 22.28], [1.48, -10.83, 22.28], [-2.88, -13.26, 22.28], [-1.48, -10.83, 22.28], [-4.28, -10.83, 22.28], [0.01, -6.65, 23.34], [-2.89, -11.65, 23.33], [-8.63, -4.99, 24.65], [-4.3, -12.47, 24.59], [1.42, -7.48, 24.58], [2.87, -10.0, 24.58], [0.0, -9.98, 24.48], [-4.28, -2.49, 24.62], [-1.43, -12.45, 24.6], [-2.86, -9.98, 24.6], [2.91, -8.3, 25.92], [-5.78, -3.36, 25.93], [2.88, -6.7, 26.84], [1.46, -9.12, 26.9], [4.27, -9.14, 26.84], [0.02, -11.7, 26.95], [-1.41, -14.1, 26.82], [-1.5, -9.13, 26.95], [0.14, -6.58, 26.88], [-2.95, -11.69, 26.9], [0.0, -9.98, 27.67], [-3.03, -9.49, 40.57], [-3.22, -11.82, 39.67], [3.03, -6.0, 39.32], [-2.41, -11.36, 37.42], [2.28, -6.43, 36.81], [-4.06, -12.32, 36.08], [-2.88, -9.4, 34.38], [-3.25, -11.85, 33.69], [3.11, -5.94, 33.0], [-2.57, -11.45, 31.12], [2.27, -6.4, 30.71], [-4.31, -12.46, 29.88], [1.3, -7.0, 40.57], [1.1, -9.32, 39.67], [-1.3, -8.49, 39.32], [1.92, -8.86, 37.42], [-2.04, -8.92, 36.81], [0.26, -9.82, 36.08], [1.46, -6.89, 34.36], [1.1, -9.33, 33.7], [-1.23, -8.42, 33.06], [1.89, -8.88, 31.15], [-2.18, -8.94, 30.84], [-0.01, -9.98, 30.23], [-1.11, -12.82, 40.57], [-7.06, -5.17, 39.67], [4.95, -9.33, 39.32], [-6.25, -4.7, 37.42], [4.21, -9.76, 36.81], [-7.91, -5.67, 36.08], [-0.94, -12.75, 34.38], [-7.08, -5.2, 33.69], [5.04, -9.3, 33.0], [-6.35, -4.8, 31.12], [4.23, -9.8, 30.71], [-8.02, -5.73, 29.72], [3.22, -10.32, 40.57], [-2.74, -2.67, 39.67], [0.63, -11.82, 39.32], [-1.93, -2.21, 37.42], [-0.12, -12.25, 36.81], [-3.58, -3.17, 36.08], [3.4, -10.25, 34.36], [-2.74, -2.69, 33.7], [0.73, -11.81, 33.05], [-1.93, -2.25, 31.09], [-0.19, -12.37, 30.83], [-3.72, -3.23, 29.87], [-4.95, -6.17, 40.57], [-5.14, -8.49, 39.67], [1.11, -2.67, 39.32], [-4.33, -8.03, 37.42], [0.36, -3.1, 36.81], [-5.98, -8.99, 36.08], [-4.78, -6.08, 34.36], [-5.17, -8.51, 33.69], [1.19, -2.63, 32.97], [-4.46, -8.07, 31.12], [0.41, -3.08, 30.62], [-6.1, -9.06, 29.72], [-0.63, -3.67, 40.57], [-0.82, -6.0, 39.67], [-3.22, -5.17, 39.32], [-0.01, -5.54, 37.42], [-3.96, -5.6, 36.81], [-1.66, -6.5, 36.08], [-0.45, -3.58, 34.35], [-0.83, -6.0, 33.7], [-3.12, -5.12, 33.01], [-0.04, -5.52, 31.1], [-3.97, -5.61, 30.78], [-1.78, -6.59, 29.87]], "largest_force_eV_per_A": 0.06}, "notes_on_the_results": {"warnings": ["Ba₃MgNb₂O₉'s bare levels, and so the dipole, are those of its partly filled plane, and may be far from a real surface's. So may the line-up, where the crystals hardly bond."]}, "run_times": ["structure search with the learned potential PET-MAD and D3 (252 atoms): 417 s on 16 vCPUs (Intel Xeon).", "r²SCAN+rVV10 potentials and edges of a bulk crystal in our DFT code (15 atoms): 8 s on 16 vCPUs (AMD EPYC).", "HSE06 band edges of a bulk crystal in our DFT code (15 atoms): 10 s on 16 vCPUs (AMD EPYC).", "r²SCAN+rVV10 relaxation of a slab in our DFT code, 3 runs (72 to 252 atoms): 75 to 2,436 s each on 16 vCPUs (AMD EPYC).", "r²SCAN+rVV10 single point of a slab in our DFT code (252 atoms): 1,002 s on 60 vCPUs (AMD EPYC).", "r²SCAN+rVV10 single point of a slab in our DFT code, 2 runs (72 to 180 atoms): 149 to 354 s each on 16 vCPUs (AMD EPYC)."]}